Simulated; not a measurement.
{"formula": "V5B2Sb", "space_group": "I4/mcm", "property": "orbital make-up of the electronic states", "method": {"name": "r²SCAN, with Löwdin's projections of the states", "program": "our DFT code", "known_error": "In our tests on 61 crystals, our DFT code and VASP agreed within 0.05 eV on a centre and 1 point on a share nine times in ten, but another choice of orbitals often changes a share by 10 to 60% of itself, and typically moves a centre by 0.1 eV, or by 0.3 for an early metal's d and 0.7 for a metal's p."}, "notes": ["Our DFT code projects the states on free atoms' orbitals, made orthogonal by Löwdin's method, and our own script averages over energy, so counts and shares are approximate.", "A shell's centre is the mean energy of the middle 80% of its filled states, over all its element's atoms, and its marks are the means around their 10% and 90% points. Its count includes its share of the bonds, so a formally empty shell has one too.", "Energies are from the Fermi level, and states are counted down to −17 eV. A shell may have gaps between its marks, so its centre is a mean and needn't be a level. Weight in a distant band can pull a mark far out, and the centre too.", "Densities of states are of both spins, and are converged to about 5%, except beside narrow peaks and in dips. Those at the Fermi level are averaged over about 0.1 eV, so beside a steep edge they take in its tail.", "The rest of the states lies in shells that aren't named, such as most elements' outer s, or in no orbital, as between the atoms. Most metals' empty p shells aren't projected on, so their neighbours' counts and shares take in part of that weight.", "These states are calculated without spin–orbit coupling, which would split Sb 5p."], "caution": "The crystal's structure or ground state is in some doubt; see the notes after the results.", "structure": {"cell": {"a": 5.887, "c": 11.356}, "sites": [["V", "4c", 0, 0, 0], ["V", "16l", 0.1667, 0.6667, 0.1254], ["B", "8h", 0.3823, 0.8823, 0], ["Sb", "4a", 0, 0, 0.25]], "relaxed_in": "r²SCAN", "starting_structure": "a guess, made by putting other elements into a known structure and scaling its cell"}, "values": {"filled_shells": {"V 3d": {"electrons_per_atom": 4.0, "centre_eV": -2.05, "lower_mark_eV": -5.1, "upper_mark_eV": -0.6}, "B 2p": {"electrons_per_atom": 2.7, "centre_eV": -3.7, "lower_mark_eV": -6.9, "upper_mark_eV": -2.1}, "Sb 5s": {"electrons_per_atom": 1.4, "centre_eV": -11.12, "lower_mark_eV": -11.9, "upper_mark_eV": -8.1}, "Sb 5p": {"electrons_per_atom": 3.6, "centre_eV": -4.47, "lower_mark_eV": -6.1, "upper_mark_eV": -2.8}}, "states_at_the_fermi_level_per_eV_per_atom": 0.41, "mean_states_per_eV_per_atom_in_ranges_from_the_fermi_level": {"−1.5 to 0 eV": 0.75, "−0.3 to 0 eV": 0.36, "0 to 0.3 eV": 0.58, "0 to 1.5 eV": 0.9}, "shares_at_the_fermi_level_percent": {"V 3d": 93, "B 2p": 3, "Sb 5p": 1, "the rest": 4}, "states_at_the_fermi_level_per_eV_per_atom_of_its_element": {"V 3d": 0.61, "B 2p": 0.043, "Sb 5s": 0.006, "Sb 5p": 0.023}}, "ground_state": {"method": "r²SCAN", "program": "our DFT code", "energy_above_hull_meV_per_atom": 93, "magnetic_order": "antiferromagnetic", "kind_of_order_is_decided_in_this_method": false}, "notes_on_the_results": {"notes": ["Within 1.5 eV of the Fermi level the density of states, per eV and atom and averaged over about 0.1 eV, is highest (1.47) at the lower end of that range. Within 1.5 eV of the Fermi level it is lowest (0.34) at −0.10 eV.", "The remaining notes are on the crystal's structure and ground state.", "The magnetic order is undecided, since the lowest states are too close to rank with confidence. DFT often gives a metal weak moments that the real one lacks, so this one's may not be real."]}, "run_times": {"this_property": ["Our DFT code, r²SCAN single point with density of states (32 atoms, 108 k-points, 726-point k-mesh for the density of states, spin-polarised): 4.0 min on 16 vCPUs (Intel Xeon)."]}}